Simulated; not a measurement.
{"formula": "Y8Ge3Te5", "space_group": "R-3m", "property": "plasma frequency and Fermi velocity", "method": {"name": "r²SCAN+rVV10", "program": "The DFT code and BoltzTraP2 26.3.1", "known_error": "In our tests on 28 metals, its plasma frequencies missed the measured ones by 13% in the median and were mostly too high, most of all in the magnets Fe and FeSn, at 1.7 and 2.6 times the measured."}, "notes": ["BoltzTraP2 interpolated the bands from 146 irreducible k-points. The sums over the Fermi surface are at 300 K, without spin–orbit coupling. The plasma frequency is Drude's, unscreened. All electrons are taken to have one mean free path λ, which isn't calculated. Correlations that make electrons heavier are left out."], "values": {"plasma_frequency_eV": 3.34, "rms_fermi_velocity_1e5_m_per_s": 6.88, "resistivity_times_mean_free_path_1e-16_ohm_m2": 30.9, "lowest_plasma_frequency_eV": 3.23, "highest_plasma_frequency_eV": 3.39, "resistivity_times_mean_free_path_along_best_axis_1e-16_ohm_m2": 30.4, "resistivity_times_mean_free_path_along_worst_axis_1e-16_ohm_m2": 32.0}, "structure": {"cell": {"a": 8.527, "c": 21.198}, "sites": [["Y", "6c", 0, 0, 0.24], ["Y", "18h", 0.1584, 0.8416, 0.0918], ["Ge", "9d", 0.5, 0, 0.5], ["Te", "3a", 0, 0, 0], ["Te", "3b", 0, 0, 0.5], ["Te", "9e", 0.5, 0, 0]], "relaxed_in": "r²SCAN+rVV10", "starting_structure": "a guess, made by putting other elements into another crystal's structure, and relaxing or resizing it with learned potentials"}, "ground_state": {"method": "r²SCAN+rVV10", "program": "dft", "energy_above_hull_meV_per_atom": 0, "magnetic_order": "none"}, "notes_on_the_results": {"notes": ["The plasma frequency is 3.39 eV in the ab plane and 3.23 along c, with a root mean square of 3.34. On their own k-mesh, these sums have 0.25 states per eV and atom at the Fermi level.", "The resistivity times λ is 30.4 × 10⁻¹⁶ Ω m² in the ab plane and 32.0 along c, with a harmonic mean of 30.9."]}, "run_times": {"this_property": ["r²SCAN+rVV10 single point with band energies, 5 runs (16 atoms, 5×5×5 k-mesh): from 13 s (bands at 32 k-points) to 37 s (bands at 320 k-points) on 16 vCPUs (AMD EPYC), summing to 2.1 min.", "BoltzTraP2, band interpolation and Boltzmann transport, 3 runs (16 atoms): from 2 s (4 bands, 65 irreducible k-points) to 3 s (4 bands, 146 irreducible k-points) on 4 vCPUs (AMD EPYC), summing to 8 s.", "Together these used 35 vCPU-minutes."]}}